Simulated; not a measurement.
{"formula": "ScVN2", "space_group": "P6_3/mmc", "property": "Bader charges", "method": {"name": "r²SCAN, with Bader's analysis of the density", "program": "our DFT code", "known_error": "In our tests on over 100 crystals, our DFT code's and VASP's mean charges of an element differed by 0.01 e in the median, and by about 0.3 e at most, in perchlorates, where our DFT code's match a calculation with all the electrons."}, "notes": ["A Bader charge is not an oxidation state: in a salt it's usually smaller, and in an alloy it also counts how the atoms share the space.", "Our own script averages the atoms' charges, and gives any maximum of the density on a bond between two like atoms of a non-metal or metalloid to those atoms."], "caution": "The crystal's structure or ground state is in some doubt; see the notes after the results.", "values": {"mean_charges_e": {"Sc": 1.8, "V": 1.61, "N": -1.71}, "mean_basin_volumes_Å3": {"Sc": 8.1, "V": 8.4, "N": 11.1}}, "structure": {"cell": {"a": 2.96, "c": 10.203}, "sites": [["Sc", "2a", 0, 0, 0], ["V", "2c", "1/3", "2/3", 0.25], ["N", "4f", "1/3", "2/3", 0.6305]], "relaxed_in": "r²SCAN", "starting_structure": "a guess, made by putting other elements into another crystal's structure, and relaxing or resizing it with learned potentials"}, "ground_state": {"method": "r²SCAN", "program": "our DFT code", "energy_above_hull_meV_per_atom": 70, "magnetic_order": "none"}, "notes_on_the_results": {"notes": ["The remaining notes are on the crystal's structure and ground state.", "In r²SCAN, a gap as narrow as this crystal's is often half the real one, or less."]}, "run_times": {"this_property": ["Our DFT code, r²SCAN single point with Bader charges (8 atoms, 1,445 k-points): 11 s on 4 vCPUs (AMD EPYC)."]}}